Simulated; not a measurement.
{"material": "Cmc2₁ SrBi₂Ta₂O₉(100) on Cmce Bi₂TeO₆(010)", "family": "junctions of semiconductors and insulators", "design": {"substrate": "Bi2TeO6", "film": "SrBi2Ta2O9", "fit": 1}, "method": "One abrupt interface between two stoichiometric slabs in vacuum, at 0 K, with the film strained to the substrate. Indices are on the axes of each space group's standard setting. Each crystal was relaxed beforehand in r²SCAN+rVV10 in VASP. The learned potential PET-MAD ranked its faces and endings, and with D3 chose the arrangement, and but for magnetic metals and some other magnets set the film's thinning and inner displacements and each slab's far face, which DFT holds as they are. r²SCAN+rVV10 in our DFT code (PAW, 480 eV, dipole correction) relaxed up to 6 Å on each side of the interface, and the same atoms of each slab alone, for up to three pairs of endings. The values are those of the pair with the highest work of separation less the cost of its two cuts, which is the potential's less what the bare slabs gain in DFT. Band edges are those of the unstrained bulk crystals in HSE06, plus any spin–orbit shift from r²SCAN in VASP, lined up by the atoms' potentials in each slab's middle, and followed to the interface along any field there.", "check_against_measurements": {"summary": "The valence offsets were compared with published measurements on 103 pairs, whatever face was measured, and the conduction offsets on 40, many of them derived from measured gaps. They were 0.91 and 0.93 eV off (root mean square). Half of the valence offsets were within 0.38 eV, but 19 missed by over 1 eV, and the worst by 3.9 eV. Sorted afterwards, those with a face that is said to be made neutral by a partly filled plane, or with a warning of a field, did no better than predicting no change, and those with a gap of over 6 eV were about 1.2 eV off. The work and the dipole are unchecked. About a fifth of the library was added after this comparison: most of its magnets, ordered alloys and semimetals, every crystal of over 24 atoms, and those with Pr, Nd or a noble gas.", "properties": {"valence offset": {"bar": "missed, with a mean error in a change of 0.92 eV, against a bar of 0.35 and 1.76 for predicting no change", "least_change_taken_as_resolved": "0.95 eV"}, "conduction offset": {"bar": "missed, with a mean error in a change of 0.70 eV, against a bar of 0.35 and 1.42 for predicting no change", "least_change_taken_as_resolved": "0.95 eV"}}}, "known_limit": "Our DFT code often warns that a k-mesh, which is shifted off Γ, lacks the crystal's symmetry. For 107 bulk crystals with that warning, the HSE06 gaps were within 0.1 eV of VASP's. Its effect on the slabs is untested.", "warnings": ["Only those faces of SrBi₂Ta₂O₉ that have small cells were tried, so it may have one of lower energy.", "Nothing tests how far the two crystals would react in time, or whether this interface could be grown. Other faces, endings or oxygen contents can give very different values."], "caution": "Some of these results are doubtful; see the notes after them.", "substrate": {"formula": "Bi2TeO6", "space_group": "Cmce", "lattice_lengths_A": [5.362, 16.491, 5.373], "face": "(010)", "cells_in_the_ending": 1, "outer_planes_before_relaxing": "O₂, Bi₂ at 1.3 Å, O₂ at 2.3 Å (the cut goes through a plane of O₄, and leaves it partly filled, with O₂)", "on_the_relaxed_bare_face": "each element's outermost atom lies at a depth of 0.0 Å for O, 1.0 Å for Bi and 4.1 Å for Te", "hse06_gap_eV": 2.97, "r2scan_rvv10_gap_without_spin_orbit_coupling_eV": 2.15, "spin_orbit_coupling_included": true, "bare_ionisation_energy_eV": 8.22, "bare_electron_affinity_eV": 5.26}, "film": {"formula": "SrBi2Ta2O9", "space_group": "Cmc2_1", "lattice_lengths_A": [24.755, 5.533, 5.518], "face": "(100)", "cells_in_the_ending": 1, "outer_planes_before_relaxing": "O₂, Bi₂ at 1.3 Å, O₂ at 2.3 Å (the cut goes through a plane of O₄, and leaves it partly filled, with O₂)", "on_the_relaxed_bare_face": "each element's outermost atom lies at a depth of 0.0 Å for O, 1.0 Å for Bi, 4.2 Å for Ta and 6.4 Å for Sr", "note": "The lattice lengths are the unstrained crystal's, and the bare levels the strained film's.", "hse06_gap_eV": 3.74, "r2scan_rvv10_gap_without_spin_orbit_coupling_eV": 2.9, "spin_orbit_coupling_included": true, "bare_ionisation_energy_eV": 8.47, "bare_electron_affinity_eV": 4.73}, "fit": "1 cell of SrBi₂Ta₂O₉(100) on 1 of Bi₂TeO₆(010), with [001] along [100], in 28.8 Å² and 110 atoms; the film is strained by −2.8% and −2.9% in the plane and +2.4% along its normal", "values": {"valence_offset_eV": 0.12, "conduction_offset_eV": 0.89, "work_of_separation_J_per_m2": 2.84, "shortest_distance_across_A": 2.3, "interface_dipole_eV": 0.37, "alignment": "between types I and II, as the two valence edges are nearly level"}, "standard_errors": {}, "definitions": {"valence_offset_eV": "The film's valence edge less the substrate's.", "conduction_offset_eV": "The film's conduction edge less the substrate's.", "work_of_separation_J_per_m2": "The energy to part the interface into two relaxed slabs, with the film still strained.", "shortest_distance_across_A": "The shortest distance between an atom of the substrate and one of the film.", "interface_dipole_eV": "How far joining raises the film's levels against the substrate's, from where a common vacuum level puts them."}, "search": ["the learned potential PET-MAD, with D3's dispersion, relaxed 32 placings, and has a work of separation of 2.79 J/m² for this one", "Bi₂TeO₆ ends, before relaxing and in one cell of its face, in O₂, Bi₂ at 1.3 Å, O₂ at 2.3 Å (the cut goes through a plane of O₄, and leaves it partly filled, with O₂)", "SrBi₂Ta₂O₉ ends, before relaxing and in one cell of its face, in O₂, Bi₂ at 1.3 Å, O₂ at 2.3 Å (the cut goes through a plane of O₄, and leaves it partly filled, with O₂)"], "other_endings": [], "bonding": "shortest distance across 2.30 Å (O–Bi, the film's atom first); contacts within 1.17 times their covalent radii and 0.7 Å of both atoms' shortest: O–Bi 13.9 per nm² at 2.30–2.37 Å, Bi–O 13.9 per nm² at 2.30–2.40 Å", "structure": {"cell_A": [[5.362, 0.0, 0.0], [0.0, 5.373, 0.0], [0.0, 0.0, 64.0]], "symbols": "O O Bi Bi O O O O Te Te O O O O Bi Bi O O O O Bi Bi O O O O Te Te O O O O Bi Bi O O O O Bi Bi O O O O Te Te O O O O Bi Bi O O O O Bi Bi O O Ta Ta O O O O Sr Sr O O O O O O Ta Ta O O Bi Bi O O O O Bi Bi O O Ta Ta O O O O Sr Sr O O O O Ta Ta O O O O Bi Bi O O", "substrate_atoms": 54, "positions_from_the_learned_potential_A": [[3.95, 1.72, 6.91], [1.27, 0.97, 6.91], [2.91, 0.31, 7.96], [0.22, 2.38, 7.97], [2.53, 2.12, 9.23], [5.21, 0.56, 9.23], [4.23, 3.77, 10.55], [1.54, 4.29, 10.55], [2.64, 2.68, 11.04], [5.32, 0.0, 11.04], [1.06, 1.59, 11.5], [3.74, 1.1, 11.51], [2.68, 3.08, 12.88], [5.36, 4.98, 12.88], [2.68, 5.32, 13.89], [5.36, 2.74, 13.89], [1.34, 4.03, 15.16], [4.02, 4.03, 15.16], [1.34, 1.34, 15.2], [4.02, 1.34, 15.2], [0.0, 0.05, 16.46], [2.68, 2.63, 16.46], [5.36, 2.29, 17.48], [2.68, 0.39, 17.48], [1.34, 4.03, 18.86], [4.02, 4.03, 18.86], [5.36, 2.69, 19.3], [2.68, 0.0, 19.3], [4.02, 1.34, 19.74], [1.34, 1.34, 19.74], [5.36, 3.08, 21.12], [2.68, 4.98, 21.12], [5.36, 5.32, 22.14], [2.68, 2.74, 22.14], [4.02, 4.03, 23.4], [1.34, 4.03, 23.4], [4.02, 1.34, 23.44], [1.34, 1.34, 23.44], [2.68, 0.05, 24.71], [0.0, 2.63, 24.71], [2.68, 2.29, 25.72], [5.36, 0.39, 25.72], [4.34, 3.75, 27.2], [1.66, 4.31, 27.2], [2.72, 2.68, 27.56], [0.03, 0.01, 27.56], [1.11, 1.62, 27.98], [3.79, 1.07, 27.98], [2.79, 3.06, 29.42], [0.11, 5.01, 29.42], [2.57, 5.29, 30.4], [5.25, 2.77, 30.4], [1.27, 4.01, 31.7], [3.96, 4.05, 31.7], [1.29, 3.64, 57.09], [3.97, 4.45, 57.09], [5.0, 3.06, 56.03], [2.32, 5.02, 56.01], [2.7, 3.32, 54.67], [0.01, 4.75, 54.67], [2.7, 2.72, 52.89], [0.02, 5.35, 52.88], [4.31, 1.58, 52.96], [1.63, 1.12, 52.96], [1.26, 3.89, 52.39], [3.94, 4.18, 52.39], [2.62, 5.37, 50.73], [5.3, 2.7, 50.73], [0.06, 0.22, 50.73], [2.74, 2.48, 50.73], [3.9, 4.21, 48.95], [1.21, 3.86, 48.95], [1.64, 1.1, 48.57], [4.32, 1.59, 48.56], [0.02, 5.37, 48.55], [2.7, 2.7, 48.55], [0.03, 5.06, 46.69], [2.71, 3.01, 46.69], [2.52, 5.25, 45.67], [5.2, 2.82, 45.67], [1.24, 1.32, 44.4], [3.92, 1.38, 44.4], [3.92, 4.06, 44.38], [1.24, 4.01, 44.37], [5.2, 0.14, 43.1], [2.52, 2.56, 43.1], [2.71, 0.32, 42.09], [0.04, 2.38, 42.09], [2.7, 0.01, 40.23], [0.02, 2.68, 40.23], [4.32, 4.28, 40.22], [1.64, 3.78, 40.22], [1.21, 1.16, 39.83], [3.89, 1.53, 39.83], [2.62, 2.68, 38.05], [5.3, 0.01, 38.05], [0.06, 2.91, 38.06], [2.74, 5.16, 38.05], [3.89, 1.54, 36.27], [1.2, 1.15, 36.27], [0.03, 2.69, 35.85], [2.71, 0.01, 35.85], [1.68, 3.75, 35.89], [4.36, 4.32, 35.89], [0.01, 2.41, 34.01], [2.69, 0.28, 34.01], [2.57, 2.59, 32.97], [5.26, 0.09, 32.97], [3.95, 1.36, 31.71], [1.27, 1.33, 31.71]], "relaxed_positions_A": [[3.95, 1.72, 6.91], [1.27, 0.97, 6.91], [2.91, 0.31, 7.96], [0.22, 2.38, 7.97], [2.53, 2.12, 9.23], [5.21, 0.56, 9.23], [4.23, 3.77, 10.55], [1.54, 4.29, 10.55], [2.64, 2.68, 11.04], [5.32, 0.0, 11.04], [1.06, 1.59, 11.5], [3.74, 1.1, 11.51], [2.68, 3.08, 12.88], [5.36, 4.98, 12.88], [2.68, 5.32, 13.89], [5.36, 2.74, 13.89], [1.34, 4.03, 15.16], [4.02, 4.03, 15.16], [1.34, 1.34, 15.2], [4.02, 1.34, 15.2], [0.0, 0.05, 16.46], [2.68, 2.63, 16.46], [5.36, 2.29, 17.48], [2.68, 0.39, 17.48], [1.34, 4.03, 18.86], [4.02, 4.03, 18.86], [5.36, 2.69, 19.3], [2.68, 0.0, 19.3], [4.02, 1.34, 19.74], [1.34, 1.34, 19.74], [5.36, 3.08, 21.12], [2.68, 4.98, 21.12], [5.36, 5.32, 22.14], [2.68, 2.74, 22.14], [4.02, 4.03, 23.4], [1.34, 4.03, 23.4], [4.02, 1.34, 23.44], [1.34, 1.34, 23.44], [2.68, 0.05, 24.71], [0.0, 2.63, 24.71], [2.68, 2.29, 25.72], [5.36, 0.39, 25.72], [4.31, 3.76, 27.18], [1.63, 4.29, 27.18], [2.71, 2.68, 27.56], [0.03, 0.01, 27.56], [1.11, 1.62, 27.94], [3.79, 1.07, 27.94], [2.78, 3.04, 29.4], [0.1, 5.02, 29.4], [2.57, 5.3, 30.41], [5.25, 2.76, 30.41], [1.27, 4.01, 31.69], [3.95, 4.05, 31.69], [1.31, 3.63, 57.05], [3.99, 4.45, 57.05], [5.02, 3.05, 55.98], [2.34, 5.02, 55.97], [2.72, 3.32, 54.63], [0.04, 4.75, 54.63], [2.73, 2.72, 52.84], [0.05, 5.35, 52.84], [4.33, 1.57, 52.91], [1.65, 1.12, 52.92], [1.28, 3.89, 52.35], [3.96, 4.18, 52.35], [2.64, 5.37, 50.69], [5.32, 2.7, 50.68], [0.08, 0.22, 50.69], [2.76, 2.48, 50.69], [3.92, 4.21, 48.91], [1.24, 3.85, 48.91], [1.66, 1.1, 48.52], [4.34, 1.59, 48.52], [0.05, 5.37, 48.5], [2.73, 2.7, 48.51], [0.06, 5.06, 46.65], [2.74, 3.01, 46.65], [2.54, 5.24, 45.63], [5.23, 2.82, 45.63], [1.26, 1.32, 44.36], [3.94, 1.37, 44.36], [3.94, 4.06, 44.33], [1.26, 4.01, 44.33], [5.22, 0.13, 43.06], [2.54, 2.56, 43.06], [2.73, 0.32, 42.05], [0.06, 2.37, 42.05], [2.73, 0.01, 40.19], [0.05, 2.68, 40.19], [4.34, 4.28, 40.17], [1.66, 3.78, 40.18], [1.23, 1.16, 39.79], [3.91, 1.53, 39.79], [2.64, 2.68, 38.01], [5.32, 0.01, 38.01], [0.08, 2.9, 38.01], [2.76, 5.16, 38.01], [3.89, 1.56, 36.22], [1.21, 1.13, 36.22], [0.05, 2.69, 35.82], [2.73, 0.0, 35.83], [1.72, 3.73, 35.84], [4.4, 4.33, 35.84], [0.05, 2.4, 33.97], [2.73, 0.29, 33.97], [2.55, 2.59, 32.97], [5.24, 0.1, 32.97], [3.95, 1.36, 31.69], [1.27, 1.32, 31.69]], "largest_force_eV_per_A": 0.073}, "notes_on_the_results": {"warnings": ["Bi₂TeO₆'s bare levels, and so the dipole, are those of its partly filled plane, and may be far from a real surface's. So may the line-up, where the crystals hardly bond.", "The slab of SrBi₂Ta₂O₉ carries a field, by which its levels are put 0.15 eV lower at the interface than in its middle. The values are less sure for that.", "In the slab of SrBi₂Ta₂O₉, the elements' potentials have shifted from the bulk's by amounts that differ by 0.55 eV, and their mean places its edges.", "SrBi₂Ta₂O₉'s bare levels, and so the dipole, are those of its partly filled plane, and may be far from a real surface's. So may the line-up, where the crystals hardly bond.", "In the joined cell, through much of the slab of SrBi₂Ta₂O₉, some distances between neighbours have changed by about 0.3 Å beyond any strain, so it may no longer have the structure that is named."]}, "run_times": ["structure search with the learned potential PET-MAD and D3 (110 atoms): 349 s on 16 vCPUs (AMD EPYC).", "r²SCAN+rVV10 potentials and edges of a bulk crystal in our DFT code, 2 runs (18 to 28 atoms): 8 to 16 s each on 16 vCPUs (AMD EPYC).", "HSE06 band edges of a bulk crystal in our DFT code (18 atoms): 26 s on 16 vCPUs (Intel Xeon).", "HSE06 band edges of a bulk crystal in our DFT code (28 atoms): 33 s on 60 vCPUs (AMD EPYC).", "r²SCAN+rVV10 relaxation of a slab in our DFT code, 3 runs (54 to 110 atoms): 86 to 973 s each on 16 vCPUs (AMD EPYC, Intel Xeon).", "r²SCAN+rVV10 single point of a slab in our DFT code, 3 runs (54 to 110 atoms): 26 to 78 s each on 16 vCPUs (AMD EPYC, Intel Xeon)."]}